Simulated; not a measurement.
{"material": "P6₃/mmc MoS₂(0001) on R-3m CdCN₂(11-20)", "family": "junctions of semiconductors and insulators", "design": {"substrate": "CdCN2", "film": "MoS2", "fit": 1}, "method": "One abrupt interface between two stoichiometric slabs in vacuum, at 0 K, with the film strained to the substrate. Indices are on the axes of each space group's standard setting. Each crystal was relaxed beforehand in r²SCAN+rVV10 in VASP. The learned potential PET-MAD ranked its faces and endings, and with D3 chose the arrangement, and but for magnetic metals and some other magnets set the film's thinning and inner displacements and each slab's far face, which DFT holds as they are. r²SCAN+rVV10 in our DFT code (PAW, 480 eV, dipole correction) relaxed up to 6 Å on each side of the interface, and the same atoms of each slab alone, for up to three pairs of endings. The values are those of the pair with the highest work of separation less the cost of its two cuts, which is the potential's less what the bare slabs gain in DFT. Band edges are those of the unstrained bulk crystals in HSE06, plus any spin–orbit shift from r²SCAN in VASP, lined up by the atoms' potentials in each slab's middle, and followed to the interface along any field there.", "check_against_measurements": {"summary": "The valence offsets were compared with published measurements on 103 pairs, whatever face was measured, and the conduction offsets on 40, many of them derived from measured gaps. They were 0.91 and 0.93 eV off (root mean square). Half of the valence offsets were within 0.38 eV, but 19 missed by over 1 eV, and the worst by 3.9 eV. Sorted afterwards, those with a face that is said to be made neutral by a partly filled plane, or with a warning of a field, did no better than predicting no change, and those with a gap of over 6 eV were about 1.2 eV off. The work and the dipole are unchecked. About a fifth of the library was added after this comparison: most of its magnets, ordered alloys and semimetals, every crystal of over 24 atoms, and those with Pr, Nd or a noble gas.", "properties": {"valence offset": {"bar": "missed, with a mean error in a change of 0.92 eV, against a bar of 0.35 and 1.76 for predicting no change", "least_change_taken_as_resolved": "0.95 eV"}, "conduction offset": {"bar": "missed, with a mean error in a change of 0.70 eV, against a bar of 0.35 and 1.42 for predicting no change", "least_change_taken_as_resolved": "0.95 eV"}}}, "known_limit": "Our DFT code often warns that a k-mesh, which is shifted off Γ, lacks the crystal's symmetry. For 107 bulk crystals with that warning, the HSE06 gaps were within 0.1 eV of VASP's. Its effect on the slabs is untested.", "warnings": ["Nothing tests how far the two crystals would react in time, or whether this interface could be grown. Other faces, endings or oxygen contents can give very different values."], "substrate": {"formula": "CdCN2", "space_group": "R-3m", "lattice_lengths_A": [3.533, 3.533, 14.586], "face": "(11-20)", "cells_in_the_ending": 1, "outer_planes_before_relaxing": "CdCN₂, CdCN₂ at 1.8 Å", "on_the_relaxed_bare_face": "each element's outermost atom lies at a depth of 0.0 Å for C, 0.0 Å for N and 0.1 Å for Cd", "hse06_gap_eV": 3.6, "r2scan_rvv10_gap_without_spin_orbit_coupling_eV": 2.73, "spin_orbit_coupling_included": true, "bare_ionisation_energy_eV": 5.53, "bare_electron_affinity_eV": 1.93}, "film": {"formula": "MoS2", "space_group": "P6_3/mmc", "lattice_lengths_A": [3.175, 3.175, 12.402], "face": "(0001)", "cells_in_the_ending": 1, "outer_planes_before_relaxing": "S, Mo at 1.6 Å", "on_the_relaxed_bare_face": "each element's outermost atom lies at a depth of 0.0 Å for S and 1.5 Å for Mo", "note": "The lattice lengths are the unstrained crystal's, and the bare levels the strained film's.", "hse06_gap_eV": 1.45, "r2scan_rvv10_gap_without_spin_orbit_coupling_eV": 1.01, "spin_orbit_coupling_included": true, "bare_ionisation_energy_eV": 5.78, "bare_electron_affinity_eV": 4.33}, "fit": "10 cells of MoS₂(0001) on 3 of CdCN₂(11-20), with [11-20] along [2-201], in 89.3 Å² and 252 atoms; the film is strained by +3.9% and −1.6% in the plane and +0.1% along its normal", "values": {"valence_offset_eV": -0.41, "conduction_offset_eV": -2.56, "work_of_separation_J_per_m2": 0.37, "shortest_distance_across_A": 2.92, "interface_dipole_eV": -0.16, "alignment": "staggered (type II), with the lower conduction edge in MoS₂ and the higher valence edge in CdCN₂"}, "standard_errors": {}, "definitions": {"valence_offset_eV": "The film's valence edge less the substrate's.", "conduction_offset_eV": "The film's conduction edge less the substrate's.", "work_of_separation_J_per_m2": "The energy to part the interface into two relaxed slabs, with the film still strained.", "shortest_distance_across_A": "The shortest distance between an atom of the substrate and one of the film.", "interface_dipole_eV": "How far joining raises the film's levels against the substrate's, from where a common vacuum level puts them."}, "search": ["the learned potential PET-MAD, with D3's dispersion, relaxed 32 placings, and has a work of separation of 0.41 J/m² for this one", "CdCN₂ ends, before relaxing and in one cell of its face, in CdCN₂, CdCN₂ at 1.8 Å", "MoS₂ ends, before relaxing and in one cell of its face, in S, Mo at 1.6 Å"], "other_endings": [], "bonding": "shortest distance across 2.92 Å (S–Cd, the film's atom first); contacts within 1.17 times their covalent radii and 0.7 Å of both atoms' shortest: none", "structure": {"cell_A": [[2.905, 5.643, 0.0], [-12.912, 5.643, 0.0], [0.0, 0.0, 56.0]], "symbols": "Cd C N N Cd C N N Cd C N N Cd C N N Cd C N N Cd C N N Cd C N N Cd C N N Cd C N N Cd C N N Cd C N N Cd C N N Cd C N N Cd C N N Cd C N N Cd C N N Cd C N N Cd C N N Cd C N N Cd C N N Cd C N N Cd C N N Cd C N N Cd C N N Cd C N N Cd C N N Cd C N N Cd C N N Cd C N N Cd C N N Cd C N N Cd C N N Cd C N N S Mo S S Mo S S Mo S S Mo S S Mo S S Mo S S Mo S S Mo S S Mo S S Mo S S Mo S S Mo S S Mo S S Mo S S Mo S S Mo S S Mo S S Mo S S Mo S S Mo S S Mo S S Mo S S Mo S S Mo S S Mo S S Mo S S Mo S S Mo S S Mo S S Mo S S Mo S S Mo S S Mo S S Mo S S Mo S S Mo S S Mo S S Mo S S Mo S S Mo S", "substrate_atoms": 132, "positions_from_the_learned_potential_A": [[-2.36, 5.64, 7.24], [-6.18, 8.46, 7.03], [-5.17, 9.16, 7.04], [-7.2, 7.77, 7.04], [-6.45, 2.82, 8.66], [-5.0, 5.64, 8.84], [-3.91, 6.21, 8.85], [-11.35, 5.08, 8.86], [-2.36, 5.64, 10.58], [-6.19, 8.46, 10.53], [-5.06, 8.96, 10.53], [-7.31, 7.97, 10.53], [-6.46, 2.82, 12.3], [-5.0, 5.64, 12.3], [-3.87, 6.12, 12.3], [-11.41, 5.17, 12.3], [-2.37, 5.64, 14.07], [-6.19, 8.46, 14.07], [-5.05, 8.94, 14.07], [-7.32, 7.99, 14.07], [-6.46, 2.82, 15.83], [-5.0, 5.64, 15.83], [-3.87, 6.12, 15.83], [-11.41, 5.17, 15.83], [-2.37, 5.64, 17.6], [-6.19, 8.46, 17.6], [-5.05, 8.94, 17.6], [-7.32, 7.99, 17.6], [-6.46, 2.82, 19.37], [-5.0, 5.64, 19.37], [-3.87, 6.12, 19.37], [-11.41, 5.17, 19.37], [-2.36, 5.64, 21.11], [-6.19, 8.46, 21.1], [-5.06, 8.95, 21.09], [-7.32, 7.98, 21.13], [-3.56, 8.45, 22.94], [-5.02, 5.63, 22.83], [-3.91, 6.15, 22.82], [-11.38, 5.12, 22.84], [-7.66, 5.63, 24.54], [-6.22, 8.45, 24.52], [-5.21, 9.14, 24.43], [-7.24, 7.77, 24.58], [-7.63, 5.64, 7.24], [-11.46, 8.46, 7.03], [-10.44, 9.16, 7.04], [0.44, 2.12, 7.04], [-8.82, 8.47, 8.66], [-10.27, 5.64, 8.84], [-9.19, 6.21, 8.85], [-0.81, 5.08, 8.86], [-7.64, 5.64, 10.58], [1.45, 2.82, 10.53], [-10.33, 8.96, 10.53], [0.33, 2.33, 10.53], [-8.82, 8.46, 12.3], [-10.28, 5.64, 12.3], [-9.14, 6.12, 12.3], [-0.86, 5.17, 12.3], [-7.64, 5.64, 14.07], [1.45, 2.82, 14.07], [-10.33, 8.94, 14.07], [0.32, 2.35, 14.07], [-8.82, 8.46, 15.83], [-10.28, 5.64, 15.83], [-9.14, 6.12, 15.83], [-0.86, 5.17, 15.83], [-7.64, 5.64, 17.6], [1.45, 2.82, 17.6], [-10.33, 8.94, 17.6], [0.32, 2.35, 17.6], [-8.82, 8.46, 19.37], [-10.28, 5.64, 19.37], [-9.14, 6.12, 19.37], [-0.86, 5.17, 19.37], [-7.64, 5.64, 21.11], [1.44, 2.82, 21.1], [-10.34, 8.95, 21.11], [0.32, 2.33, 21.11], [-8.82, 8.47, 22.96], [-10.28, 5.65, 22.83], [-9.18, 6.18, 22.82], [-0.85, 5.11, 22.85], [-12.9, 5.66, 24.54], [-11.44, 8.49, 24.5], [-10.4, 9.14, 24.53], [0.44, 2.2, 24.49], [-12.91, 5.64, 7.24], [-3.82, 2.82, 7.03], [-2.8, 3.51, 7.04], [-4.83, 2.12, 7.04], [-1.18, 2.82, 8.66], [0.28, 5.64, 8.84], [1.36, 6.21, 8.85], [-6.08, 5.08, 8.86], [-12.91, 5.64, 10.58], [-3.82, 2.82, 10.53], [-2.69, 3.31, 10.53], [-4.95, 2.33, 10.53], [-1.18, 2.82, 12.3], [0.27, 5.64, 12.3], [1.4, 6.12, 12.3], [-6.14, 5.17, 12.3], [-0.0, 0.0, 14.07], [-3.82, 2.82, 14.07], [-2.69, 3.3, 14.07], [-4.95, 2.35, 14.07], [-1.18, 2.82, 15.83], [0.27, 5.64, 15.83], [1.4, 6.12, 15.83], [-6.14, 5.17, 15.83], [-0.0, 0.0, 17.6], [-3.82, 2.82, 17.6], [-2.69, 3.3, 17.6], [-4.95, 2.35, 17.6], [-1.18, 2.82, 19.37], [0.27, 5.64, 19.37], [1.4, 6.12, 19.37], [-6.14, 5.17, 19.37], [2.9, 5.64, 21.12], [-3.82, 2.82, 21.11], [-2.69, 3.3, 21.11], [-4.95, 2.33, 21.11], [-1.2, 2.82, 22.96], [0.26, 5.63, 22.86], [1.36, 6.16, 22.86], [-6.12, 5.1, 22.84], [-2.41, 5.6, 24.54], [-3.85, 2.77, 24.52], [-2.82, 3.44, 24.53], [-1.98, 7.76, 24.53], [-6.48, 9.64, 48.97], [-9.49, 5.86, 47.43], [-6.48, 9.64, 45.88], [-9.49, 5.86, 42.83], [-6.48, 9.63, 41.29], [-9.49, 5.86, 39.74], [-6.49, 9.63, 36.63], [-9.49, 5.86, 35.08], [-6.49, 9.63, 33.53], [-9.49, 5.87, 30.49], [-6.49, 9.63, 28.95], [-9.49, 5.87, 27.39], [-11.1, 6.81, 48.97], [-11.2, 8.69, 47.43], [-11.1, 6.82, 45.88], [-11.2, 8.68, 42.83], [-11.1, 6.81, 41.29], [-11.2, 8.68, 39.74], [-11.1, 6.81, 36.63], [-11.2, 8.68, 35.08], [-11.1, 6.81, 33.53], [-11.2, 8.68, 30.52], [-11.1, 6.82, 28.95], [-11.21, 8.69, 27.44], [-7.94, 6.81, 48.97], [-8.04, 8.69, 47.43], [-7.94, 6.82, 45.88], [-8.04, 8.68, 42.83], [-7.94, 6.81, 41.29], [-8.04, 8.68, 39.74], [-7.94, 6.81, 36.63], [-8.04, 8.68, 35.08], [-7.94, 6.81, 33.53], [-8.03, 8.68, 30.5], [-7.94, 6.82, 28.94], [-8.05, 8.7, 27.41], [-9.65, 9.64, 48.97], [-12.65, 5.86, 47.43], [-9.65, 9.64, 45.88], [-12.65, 5.86, 42.83], [-9.65, 9.63, 41.29], [-12.65, 5.86, 39.74], [-9.65, 9.63, 36.63], [-12.66, 5.86, 35.08], [-9.65, 9.63, 33.53], [-12.66, 5.87, 30.5], [-9.65, 9.63, 28.96], [-12.66, 5.86, 27.41], [-1.35, 1.17, 48.97], [-1.45, 3.04, 47.43], [-1.35, 1.17, 45.88], [-1.45, 3.04, 42.83], [-1.35, 1.17, 41.29], [-1.45, 3.04, 39.74], [-1.36, 1.17, 36.63], [-1.45, 3.04, 35.08], [-1.35, 1.17, 33.53], [-1.45, 3.04, 30.51], [-1.36, 1.18, 28.95], [-1.44, 3.05, 27.42], [-3.06, 3.99, 48.97], [-3.16, 5.86, 47.43], [-3.06, 3.99, 45.88], [-3.16, 5.86, 42.83], [-3.06, 3.99, 41.29], [-3.16, 5.86, 39.74], [-3.07, 3.99, 36.63], [-3.16, 5.86, 35.08], [-3.06, 3.99, 33.53], [-3.16, 5.87, 30.49], [-3.06, 3.99, 28.96], [-3.15, 5.86, 27.4], [0.1, 3.99, 48.97], [0.0, 5.86, 47.43], [0.1, 3.99, 45.88], [0.0, 5.86, 42.83], [0.1, 3.99, 41.29], [0.0, 5.86, 39.74], [0.1, 3.99, 36.63], [-0.0, 5.86, 35.08], [0.1, 3.99, 33.53], [-0.0, 5.88, 30.5], [0.1, 3.99, 28.97], [0.0, 5.87, 27.4], [-1.61, 6.81, 48.97], [-4.61, 3.04, 47.43], [-1.61, 6.82, 45.88], [-4.61, 3.04, 42.83], [-1.61, 6.81, 41.29], [-4.62, 3.04, 39.74], [-1.61, 6.81, 36.63], [-4.62, 3.04, 35.08], [-1.61, 6.81, 33.53], [-4.61, 3.05, 30.51], [-1.61, 6.83, 28.95], [-4.62, 3.06, 27.43], [-6.23, 3.99, 48.97], [-6.33, 5.86, 47.43], [-6.23, 3.99, 45.88], [-6.33, 5.86, 42.83], [-6.23, 3.99, 41.29], [-6.33, 5.86, 39.74], [-6.23, 3.99, 36.63], [-6.33, 5.86, 35.08], [-6.23, 3.99, 33.53], [-6.33, 5.87, 30.49], [-6.23, 3.99, 28.97], [-6.33, 5.85, 27.4], [-4.77, 6.81, 48.97], [-4.87, 8.69, 47.43], [-4.77, 6.82, 45.88], [-4.87, 8.68, 42.83], [-4.77, 6.81, 41.29], [-4.87, 8.68, 39.74], [-4.78, 6.81, 36.63], [-4.88, 8.68, 35.08], [-4.78, 6.81, 33.53], [-4.88, 8.68, 30.51], [-4.78, 6.82, 28.95], [-4.87, 8.68, 27.43]], "relaxed_positions_A": [[-2.36, 5.64, 7.24], [-6.18, 8.46, 7.03], [-5.17, 9.16, 7.04], [-7.2, 7.77, 7.04], [-6.45, 2.82, 8.66], [-5.0, 5.64, 8.84], [-3.91, 6.21, 8.85], [-11.35, 5.08, 8.86], [-2.36, 5.64, 10.58], [-6.19, 8.46, 10.53], [-5.06, 8.96, 10.53], [-7.31, 7.97, 10.53], [-6.46, 2.82, 12.3], [-5.0, 5.64, 12.3], [-3.87, 6.12, 12.3], [-11.41, 5.17, 12.3], [-2.37, 5.64, 14.07], [-6.19, 8.46, 14.07], [-5.05, 8.94, 14.07], [-7.32, 7.99, 14.07], [-6.46, 2.82, 15.83], [-5.0, 5.64, 15.83], [-3.87, 6.12, 15.83], [-11.41, 5.17, 15.83], [-2.37, 5.64, 17.6], [-6.19, 8.46, 17.6], [-5.05, 8.94, 17.6], [-7.32, 7.99, 17.6], [-6.46, 2.82, 19.37], [-5.0, 5.64, 19.37], [-3.87, 6.12, 19.37], [-11.41, 5.17, 19.37], [-2.36, 5.64, 21.1], [-6.19, 8.47, 21.11], [-5.06, 8.94, 21.1], [-7.32, 7.99, 21.12], [-3.56, 8.46, 22.91], [-5.01, 5.64, 22.84], [-3.9, 6.15, 22.84], [-11.39, 5.14, 22.86], [-7.65, 5.65, 24.52], [-6.21, 8.47, 24.51], [-5.19, 9.16, 24.46], [-7.22, 7.79, 24.53], [-7.63, 5.64, 7.24], [-11.46, 8.46, 7.03], [-10.44, 9.16, 7.04], [0.44, 2.12, 7.04], [-8.82, 8.47, 8.66], [-10.27, 5.64, 8.84], [-9.19, 6.21, 8.85], [-0.81, 5.08, 8.86], [-7.64, 5.64, 10.58], [1.45, 2.82, 10.53], [-10.33, 8.96, 10.53], [0.33, 2.33, 10.53], [-8.82, 8.46, 12.3], [-10.28, 5.64, 12.3], [-9.14, 6.12, 12.3], [-0.86, 5.17, 12.3], [-7.64, 5.64, 14.07], [1.45, 2.82, 14.07], [-10.33, 8.94, 14.07], [0.32, 2.35, 14.07], [-8.82, 8.46, 15.83], [-10.28, 5.64, 15.83], [-9.14, 6.12, 15.83], [-0.86, 5.17, 15.83], [-7.64, 5.64, 17.6], [1.45, 2.82, 17.6], [-10.33, 8.94, 17.6], [0.32, 2.35, 17.6], [-8.82, 8.46, 19.37], [-10.28, 5.64, 19.37], [-9.14, 6.12, 19.37], [-0.86, 5.17, 19.37], [-7.64, 5.64, 21.1], [1.45, 2.82, 21.11], [-10.34, 8.95, 21.11], [0.32, 2.34, 21.12], [-8.83, 8.47, 22.92], [-10.28, 5.66, 22.85], [-9.17, 6.17, 22.84], [-0.85, 5.13, 22.88], [-12.9, 5.66, 24.53], [-11.46, 8.49, 24.52], [-10.42, 9.14, 24.5], [0.42, 2.19, 24.55], [-12.91, 5.64, 7.24], [-3.82, 2.82, 7.03], [-2.8, 3.51, 7.04], [-4.83, 2.12, 7.04], [-1.18, 2.82, 8.66], [0.28, 5.64, 8.84], [1.36, 6.21, 8.85], [-6.08, 5.08, 8.86], [-12.91, 5.64, 10.58], [-3.82, 2.82, 10.53], [-2.69, 3.31, 10.53], [-4.95, 2.33, 10.53], [-1.18, 2.82, 12.3], [0.27, 5.64, 12.3], [1.4, 6.12, 12.3], [-6.14, 5.17, 12.3], [0.0, 0.0, 14.07], [-3.82, 2.82, 14.07], [-2.69, 3.3, 14.07], [-4.95, 2.35, 14.07], [-1.18, 2.82, 15.83], [0.27, 5.64, 15.83], [1.4, 6.12, 15.83], [-6.14, 5.17, 15.83], [0.0, 0.0, 17.6], [-3.82, 2.82, 17.6], [-2.69, 3.3, 17.6], [-4.95, 2.35, 17.6], [-1.18, 2.82, 19.37], [0.27, 5.64, 19.37], [1.4, 6.12, 19.37], [-6.14, 5.17, 19.37], [2.9, 5.64, 21.1], [-3.82, 2.82, 21.11], [-2.69, 3.3, 21.12], [-4.95, 2.34, 21.11], [-1.19, 2.82, 22.94], [0.26, 5.64, 22.88], [1.37, 6.16, 22.88], [-6.13, 5.13, 22.85], [-2.41, 5.62, 24.54], [-3.85, 2.8, 24.52], [-2.82, 3.47, 24.54], [-1.97, 7.77, 24.5], [-6.45, 9.66, 49.05], [-9.45, 5.89, 47.51], [-6.44, 9.66, 45.96], [-9.45, 5.88, 42.91], [-6.45, 9.66, 41.36], [-9.45, 5.88, 39.82], [-6.45, 9.65, 36.71], [-9.45, 5.88, 35.16], [-6.45, 9.65, 33.61], [-9.49, 5.86, 30.51], [-6.49, 9.62, 28.98], [-9.49, 5.85, 27.41], [-11.06, 6.84, 49.05], [-11.16, 8.71, 47.51], [-11.06, 6.84, 45.96], [-11.16, 8.7, 42.91], [-11.06, 6.83, 41.36], [-11.16, 8.7, 39.82], [-11.07, 6.83, 36.71], [-11.16, 8.7, 35.16], [-11.06, 6.83, 33.61], [-11.2, 8.67, 30.53], [-11.1, 6.81, 28.97], [-11.21, 8.68, 27.46], [-7.9, 6.84, 49.05], [-8.0, 8.71, 47.51], [-7.9, 6.84, 45.96], [-8.0, 8.7, 42.91], [-7.9, 6.83, 41.36], [-8.0, 8.7, 39.82], [-7.9, 6.83, 36.71], [-8.0, 8.7, 35.16], [-7.9, 6.83, 33.61], [-8.03, 8.67, 30.52], [-7.94, 6.81, 28.96], [-8.05, 8.69, 27.43], [-9.61, 9.66, 49.05], [-12.61, 5.89, 47.51], [-9.61, 9.66, 45.96], [-12.61, 5.88, 42.91], [-9.61, 9.66, 41.36], [-12.62, 5.88, 39.82], [-9.61, 9.65, 36.71], [-12.62, 5.88, 35.16], [-9.61, 9.65, 33.61], [-12.66, 5.86, 30.52], [-9.65, 9.62, 28.99], [-12.66, 5.84, 27.44], [-1.31, 1.2, 49.05], [-1.41, 3.07, 47.51], [-1.31, 1.2, 45.96], [-1.41, 3.06, 42.91], [-1.31, 1.19, 41.36], [-1.41, 3.06, 39.82], [-1.32, 1.19, 36.71], [-1.42, 3.06, 35.16], [-1.32, 1.19, 33.61], [-1.45, 3.03, 30.53], [-1.36, 1.17, 28.97], [-1.45, 3.04, 27.44], [-3.02, 4.02, 49.05], [-3.12, 5.89, 47.51], [-3.02, 4.02, 45.96], [-3.12, 5.88, 42.91], [-3.02, 4.01, 41.36], [-3.12, 5.88, 39.82], [-3.03, 4.01, 36.71], [-3.13, 5.88, 35.16], [-3.03, 4.01, 33.61], [-3.16, 5.86, 30.52], [-3.06, 3.98, 28.99], [-3.16, 5.85, 27.43], [0.14, 4.02, 49.05], [0.04, 5.89, 47.51], [0.14, 4.02, 45.96], [0.04, 5.88, 42.91], [0.14, 4.01, 41.36], [0.04, 5.88, 39.82], [0.14, 4.01, 36.71], [0.04, 5.88, 35.16], [0.14, 4.01, 33.61], [-0.0, 5.87, 30.52], [0.1, 3.98, 28.99], [-0.0, 5.85, 27.42], [-1.57, 6.84, 49.05], [-4.58, 3.07, 47.51], [-1.57, 6.84, 45.96], [-4.58, 3.06, 42.91], [-1.57, 6.83, 41.36], [-4.58, 3.06, 39.82], [-1.57, 6.83, 36.71], [-4.58, 3.06, 35.16], [-1.57, 6.83, 33.61], [-4.61, 3.04, 30.53], [-1.61, 6.82, 28.97], [-4.61, 3.05, 27.45], [-6.19, 4.02, 49.05], [-6.29, 5.89, 47.51], [-6.19, 4.02, 45.96], [-6.29, 5.88, 42.91], [-6.19, 4.01, 41.36], [-6.29, 5.88, 39.82], [-6.19, 4.01, 36.71], [-6.29, 5.88, 35.16], [-6.19, 4.01, 33.61], [-6.34, 5.86, 30.51], [-6.23, 3.98, 28.99], [-6.33, 5.84, 27.42], [-4.73, 6.84, 49.05], [-4.83, 8.71, 47.51], [-4.73, 6.84, 45.96], [-4.83, 8.7, 42.91], [-4.73, 6.83, 41.36], [-4.84, 8.7, 39.82], [-4.74, 6.83, 36.71], [-4.84, 8.7, 35.16], [-4.74, 6.83, 33.61], [-4.88, 8.67, 30.53], [-4.78, 6.81, 28.98], [-4.87, 8.67, 27.45]], "largest_force_eV_per_A": 0.023}, "run_times": ["structure search with the learned potential PET-MAD and D3 (252 atoms): 908 s on 16 vCPUs (AMD EPYC).", "r²SCAN+rVV10 potentials and edges of a bulk crystal in our DFT code, 2 runs (4 to 6 atoms): 4 to 5 s each on 16 vCPUs (AMD EPYC, Intel Xeon).", "HSE06 band edges of a bulk crystal in our DFT code, 2 runs (4 to 6 atoms): 6 s each on 16 vCPUs (AMD EPYC).", "r²SCAN+rVV10 relaxation of a slab in our DFT code, 3 runs (120 to 252 atoms): 143 to 1,390 s each on 16 vCPUs (AMD EPYC).", "r²SCAN+rVV10 single point of a slab in our DFT code, 3 runs (120 to 252 atoms): 63 to 323 s each on 16 vCPUs (AMD EPYC)."]}